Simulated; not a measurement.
{"property": "segregation of a dopant, solute or vacancy to a planar fault", "host": "Au", "host_structure": "fcc", "fault": "top of the slip by 1/6[1 1 -2] on (1 1 1)", "guest": "V on a site of Au", "series": ["Guests on sites of Au at the top of the slip by 1/6[1 1 -2] on (1 1 1) in fcc Au"], "definition": "A segregation energy is that of the cell with the guest at a site, less that with it at the reference, 10.8 Å from the fault's middle. A negative one means that the fault binds the guest. The crystal has slipped by 0.55 of the vector, where its energy is highest, so a negative one lowers the barrier to slip.", "method": "r²SCAN, with plane waves and PAW, in a fixed periodic cell of 108 sites, in which the faults lie 22 Å apart and the guest 10.1 Å from its images. The learned potential PET-MAD, which knows no charge, relaxed 15 starts, with the guest or its neighbours pushed off each site. r²SCAN relaxed every atom, from each ideal site, keeping each start's symmetry, with each atomic plane's centre held sideways. The plane waves faded out smoothly about a cutoff of 420 eV, with Gaussian smearing of 0.2 eV, and energies are taken to zero width. It was relaxed on 4×4×1 k-points, and its energy is on 6×6×2. The DFT code's search for lower electronic states ran on each final structure, on the coarser mesh, and included magnetic ones. PBEsol and RPBE repeated the main sites as single points on r²SCAN's structures, at 360 and 360 eV. The structures were scaled by 0.990 for PBEsol and 1.018 for RPBE, which brings the pure host to that functional's own volume. There is no spin–orbit coupling, and no vibration or temperature. Neighbours are listed out to 3.56 Å, or to 1.22 times the nearest one's distance if that is more.", "known_errors": "These segregation energies haven't been checked against measurements. Wider or longer cells, or denser k-meshes, moved the energies of ten substitutional solutes in nonmagnetic elemental metals by 0.005 eV (5%) on average, and at most by 0.02. Larger cells weren't tried in compounds. A search with three times the starts and no symmetry changed one of 13 cases drawn at random, none of them an interstitial, by over 0.01 eV. That was Ni in TiN, by 0.06, which can leave its site in several directions. A metal's expansion is an estimate, corrected by the finer mesh's stress and a guessed stiffness, and can differ by 0.05 Å from its relaxed structure's.", "segregation_energy_on_the_site_nearest_the_fault's_middle_eV": {"r2SCAN": 0.105, "PBEsol": 0.124, "RPBE": 0.098}, "agreement": "The methods agree on the sign. They span 0.026, or 24% of their mean size.", "lowest_site_near_the_fault": {"height_ang": -6.0, "segregation_energy_eV": {"r2SCAN": 0.005, "PBEsol": 0.006, "RPBE": 0.005}}, "sites": [{"height_ang": -1.23, "segregation_energy_eV": {"r2SCAN": 0.105, "PBEsol": 0.124, "RPBE": 0.098}, "r2SCAN": {"without_the_guest": {"neighbours_ang": "2 Au at 2.857, 6 Au at 2.916, 3 Au at 2.924, 1 Au at 3.462", "bader_charge_e": 0.0}, "neighbours_ang": "2 Au at 2.822, 2 Au at 2.865, 5 Au at 2.885, 2 Au at 2.893, 1 Au at 3.438", "move_off_the_site_ang": 0.01, "bader_charge_e": 1.26, "moment_muB": 2.54, "segregation_on_the_coarser_mesh_eV": 0.083}}, {"height_ang": -3.62, "segregation_energy_eV": {"r2SCAN": 0.008, "PBEsol": 0.022, "RPBE": 0.016}, "r2SCAN": {"without_the_guest": {"neighbours_ang": "9 Au at 2.916, 3 Au at 2.924", "bader_charge_e": 0.0}, "neighbours_ang": "10 Au at 2.880, 2 Au at 2.885", "move_off_the_site_ang": 0.01, "bader_charge_e": 1.27, "moment_muB": 2.52, "segregation_on_the_coarser_mesh_eV": -0.004}}, {"height_ang": -6.0, "segregation_energy_eV": {"r2SCAN": 0.005, "PBEsol": 0.006, "RPBE": 0.005}, "r2SCAN": {"without_the_guest": {"neighbours_ang": "12 Au at 2.916", "bader_charge_e": 0.0}, "neighbours_ang": "6 Au at 2.876, 6 Au at 2.881", "move_off_the_site_ang": 0.0, "bader_charge_e": 1.26, "moment_muB": 2.53, "segregation_on_the_coarser_mesh_eV": 0.003}}, {"height_ang": -8.38, "segregation_energy_eV": {"r2SCAN": 0.002}, "r2SCAN": {"without_the_guest": {"neighbours_ang": "12 Au at 2.916", "bader_charge_e": 0.0}, "neighbours_ang": "6 Au at 2.876, 6 Au at 2.881", "move_off_the_site_ang": 0.0, "bader_charge_e": 1.26, "moment_muB": 2.53, "segregation_on_the_coarser_mesh_eV": 0.001}}, {"height_ang": -10.76, "role": "the reference", "stands_at_eV": 0.0, "r2SCAN": {"without_the_guest": {"neighbours_ang": "12 Au at 2.917", "bader_charge_e": 0.0}, "neighbours_ang": "8 Au at 2.877, 4 Au at 2.882", "move_off_the_site_ang": 0.0, "bader_charge_e": 1.26, "moment_muB": 2.53}}], "change_in_the_fault's_energy_for_each_percent_of_those_sites_mJ_per_m2": {"about": "It's an estimate for dilute guests spread at random, with no segregation. One part sums the energies on the 6 atomic planes of Au nearest the fault, and is uncertain by about 0.7, from the reference alone. The other is from the fault's own stress, as each per cent changes the lattice by −0.034%, taken as alike along all axes.", "r2SCAN": 4.3, "its_parts": {"from_the_sites": 5.1, "from_the_lattice": -0.8}}, "relaxation_volume_at_the_reference_from_the_cell's_pressure_r2SCAN_ang3": -1.8, "clean_fault_r2SCAN": {"energy_mJ_per_m2": 76.1, "expansion_along_the_normal_ang": 0.09, "volume_for_each_site_ang3": 17.62}, "perfect_crystal_r2SCAN": {"space_group": "Fm-3m (225)", "unstrained_cell_to_which_the_indices_refer": {"a_ang": 4.124, "b_ang": 4.124, "c_ang": 4.124, "alpha": 90.0, "beta": 90.0, "gamma": 90.0}, "bulk_modulus_at_fixed_shape_and_sites_GPa": 154}, "structures_r2SCAN": {"about": "The atoms are those nearest the guest, in Å from it, with z along the fault's normal.", "cell_ang": [[8.749, -5.051, 0.0], [0.0, 10.103, 0.0], [0.802, 0.463, 21.524]], "at_a_height_of_-1.23_ang": ["V 0.000 0.000 0.000", "Au 0.794 -1.210 2.423", "Au -0.651 1.293 2.423", "Au 1.435 -2.480 -0.005", "Au -1.430 2.483 -0.005", "Au -1.436 -2.500 -0.006", "Au -2.883 0.007 -0.006", "Au -1.440 -0.832 -2.359", "Au 1.445 2.499 -0.005", "Au 2.887 0.002 -0.005", "Au 1.443 -0.830 -2.366", "Au 0.003 1.664 -2.366", "Au -2.099 -1.212 2.438", "Au 2.250 1.299 2.441", "Au 0.004 -3.379 -2.399", "Au -2.924 1.693 -2.399", "Au 2.931 1.692 -2.399", "Au -0.654 -3.749 2.451", "Au -3.574 1.308 2.451", "Au 3.728 -1.222 2.452", "Au 0.806 3.839 2.452", "Au -0.648 -0.374 4.832", "Au 2.262 -3.741 2.443", "Au -2.109 3.830 2.443", "Au -4.373 -2.525 -0.004", "Au 2.916 -3.361 -2.388", "Au -1.453 4.206 -2.388", "Au 0.003 -5.051 -0.002", "Au -4.373 2.528 -0.002", "Au -4.371 -0.838 -2.390"], "at_the_reference": ["V 0.000 0.000 0.000", "Au 1.440 0.831 2.346", "Au -1.440 -0.831 -2.346", "Au 0.000 -1.662 2.347", "Au 1.440 -0.831 -2.347", "Au -1.440 0.831 2.347", "Au 0.000 1.662 -2.347", "Au 1.440 -2.494 0.000", "Au -1.440 2.494 0.000", "Au 1.441 2.495 -0.001", "Au 2.882 0.001 -0.001", "Au -1.441 -2.495 0.001", "Au -2.882 -0.001 0.001", "Au 0.000 -3.383 -2.391", "Au 2.930 -1.691 2.391", "Au -2.930 1.691 -2.391", "Au 0.000 3.383 2.391", "Au 2.930 1.692 -2.392", "Au -2.930 -1.692 2.392", "Au 2.909 3.365 2.373", "Au -4.368 -0.837 -2.373", "Au 4.368 0.837 2.373", "Au -2.909 -3.365 -2.373", "Au 1.459 -4.201 2.374", "Au 2.909 -3.364 -2.374", "Au -2.909 3.364 2.374", "Au -1.459 4.201 -2.374", "Au 1.456 -0.841 4.753", "Au 0.000 -1.681 -4.753", "Au 0.000 1.681 4.753"]}, "run_times": ["r²SCAN relaxation of the perfect crystal, in the DFT code (1 atoms): 12 s on 8 vCPUs (AMD EPYC).", "r²SCAN single points of the perfect crystal, in the DFT code (9 atoms): 137 s on 8 vCPUs (AMD EPYC).", "r²SCAN relaxations and single points along a slip, in the DFT code, 2 runs (9 atoms): 99 to 1,285 s each on 16 vCPUs (AMD EPYC).", "a search of a guest's sites and forms on the learned potential PET-MAD (108 atoms): 52 s on 16 vCPUs (AMD EPYC).", "r²SCAN runs of the wide cell without a guest, in the DFT code, 2 runs (108 atoms): 101 to 742 s each on 16 vCPUs (AMD EPYC, Intel Xeon 6975P-C).", "r²SCAN relaxation and single point of a guest at one site, in the DFT code, 5 runs (108 atoms): 2,532 to 5,657 s each on 16 vCPUs (AMD EPYC 9755, Intel Xeon 6975P-C).", "PBEsol search for the perfect crystal's volume, in the DFT code (1 atoms): 5 s on 8 vCPUs (AMD EPYC).", "PBEsol single points on r²SCAN's structures, in the DFT code, 4 runs (108 atoms): 898 to 1,979 s each on 16 vCPUs (Intel Xeon).", "RPBE search for the perfect crystal's volume, in the DFT code (1 atoms): 5 s on 8 vCPUs (AMD EPYC).", "RPBE single points on r²SCAN's structures, in the DFT code, 4 runs (108 atoms): 510 to 1,050 s each on 16 vCPUs (AMD EPYC 9755, Intel Xeon, Intel Xeon 6975P-C)."]}